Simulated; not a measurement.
{"title": "Diffusion of Ti through Ni₃Si, as an interstitial", "series": ["Guests in Ni₃Si, between the sites", "Ti in silicides, between the sites"], "method": "Plane-wave PAW DFT in our DFT code, in a neutral periodic cell of the ideal crystal, of fixed size, at 0 K, with no zero-point energy or spin–orbit coupling. The learned potential PET-MAD-S 1.6 proposed starting structures, and gives none of the values. r²SCAN relaxed them with quicker settings: a 2×2×2 k-mesh, a smearing of 0.2 eV, coarser grids, larger cores for a host's late metals, and plane waves that fade out around 390 eV. r²SCAN's energies are single points at those structures, on a 7×7×7 mesh (interpolated from a coarser one) with that cutoff at 510 eV and a search for lower electronic and magnetic states, and are extrapolated from a smearing of 0.1 eV to none. PBEsol, RPBE and optB86b-vdW gave single points on the coarse mesh, with spin only where r²SCAN has moments and with those structures stretched to each one's own lattice, and take r²SCAN's correction for the mesh.", "search": "The potential found 17 forms and tried 108 paths between them. r²SCAN then made 44 relaxations, screened the saddles that could matter by single points, and made 42 climbing-image elastic bands, from bent starts. No saddle's vibrations were calculated. The search lets the guest push out a host atom that stays near, but adds no other defect to the ideal crystal. This is diffusion through the perfect lattice, while in a real film grain boundaries are often much faster.", "definitions": "The migration barrier is the highest saddle of the lowest path found on which the guest can travel without end, over the defect's lowest form. The highest saddle over the guest's own element is the solution energy plus the barrier. The guest comes from hexagonal close-packed Ti. A relaxation volume is by how much the defect would swell a free crystal, and directions are on the conventional cell's three axes.", "known_errors": "Interstitials' barriers in compounds haven't been checked against measurements. In tests, a final mesh 1.6 times as dense moved 9 barriers by 0.01 eV on average (0.4% of their size, and 0.03 eV at most), and 21 vacancies' formation energies by 0.03 eV on average (1.4% of their size, and 0.13 eV at most). Cells of twice the size moved 14 barriers by 0.09 eV on average (3.0% of their size, and 0.39 eV at most), and 12 vacancies' formation energies by 0.07 eV on average (2.3% of their size, and 0.29 eV at most). VASP in our DFT code's place moved 7 barriers by 0.01 eV on average (0.3% of their size, and 0.02 eV at most), and 4 vacancies' formation energies by 0.01 eV on average (0.3% of their size, and 0.02 eV at most). The search can miss a lower path or form. Of 53 routes that a test searched again, twice as hard and with other potentials, 4 ended with a saddle or a resting form over 0.1 eV lower, and 2 with one that much higher, by up to 23% of the barrier. ", "host": {"name": "Ni₃Si", "structure": "Cu₃Au type", "space_group": "Pm-3m (221)", "r²SCAN lattice constants, Å": [3.464, 3.464, 3.464], "r²SCAN bulk modulus, GPa": 240, "supercell": "108 sites, at least 10.39 Å from their images", "formation energy, eV per atom": {"r²SCAN": -0.43, "PBEsol": -0.53, "RPBE": -0.43, "optB86b-vdW": -0.45}, "r²SCAN mean Bader charges, e": {"Ni": -0.16, "Si": 0.47}, "r²SCAN chemical potentials, in eV from the pure elements'": {"Ni-rich": {"Ni": 0.0, "Si": -1.74}, "Si-rich": {"Ni": -0.58, "Si": 0.0}}}, "values": {"migration barrier, eV": {"r²SCAN": 1.52, "PBEsol": 1.46, "RPBE": 1.34, "optB86b-vdW": 1.34}, "solution energy, eV": {"r²SCAN": 3.19, "PBEsol": 3.17, "RPBE": 2.63, "optB86b-vdW": 2.75}, "highest saddle over the guest's own element, eV": {"r²SCAN": 4.71, "PBEsol": 4.63, "RPBE": 3.97, "optB86b-vdW": 4.09}, "directions": "That barrier is for travel in all three dimensions.", "with the guest never resting on a host atom's site": {"lowest such form over the lowest of all, eV": {"r²SCAN": 1.39, "PBEsol": 1.35, "RPBE": 1.27, "optB86b-vdW": 1.26}, "migration barrier from that form, eV": {"r²SCAN": 1.65, "PBEsol": 1.53, "RPBE": 1.68, "optB86b-vdW": 1.59}}, "agreement": "r²SCAN, PBEsol, RPBE and optB86b-vdW put the migration barrier from 1.34 to 1.52 eV, a spread of 12% of r²SCAN's value."}, "rates": {"about": "Each is log₁₀ of a rate in s⁻¹, as ν exp(−E/kT) with that functional's energy. ν is 5 THz, the frequency in a sine-shaped well of the limiting hop's r²SCAN height, length and mass. That leaves out the entropy and the number of equivalent hops, which can add two or more decades, and an error of 0.1 eV is 0.75 decades at 400 °C.", "one interstitial's passages over the highest saddle": {"100 °C": {"r²SCAN": -7.8, "PBEsol": -7.0, "RPBE": -5.4, "optB86b-vdW": -5.4}, "400 °C": {"r²SCAN": 1.3, "PBEsol": 1.8, "RPBE": 2.6, "optB86b-vdW": 2.7}, "800 °C": {"r²SCAN": 5.6, "PBEsol": 5.9, "RPBE": 6.4, "optB86b-vdW": 6.4}}}, "the lowest form, in r²SCAN": {"form": "The guest is on a site of Ni, 0.19 Å from its centre. Empty or shared site: Ni (2.3 Å from the guest). An atom of Ni (2.5 Å from the guest) lies off the sites, 2.07 Å from an atom of Ni. An atom of Ni (2.5 Å from the guest) lies off the sites, 2.07 Å from an atom of Ni.", "guest's nearest atoms' distances, Å": {"Ni": [2.48, 2.49, 2.49, 2.5, 2.5, 2.54, 2.56, 2.56, 2.59, 3.22], "Si": [2.64, 2.65, 2.67, 2.67]}, "guest's Bader charge, e": 1.47, "guest's Bader volume, Å³": 8.6, "guest's moment, μB": -0.02, "relaxation volume, Å³": 24.7, "atoms around the guest (x y z from it, Å)": "Ni 1.56 0.00 1.92; Ni 1.59 1.87 0.39; Ni 1.59 -1.87 0.39; Ni 1.55 -1.03 -1.67; Ni 1.55 1.04 -1.67; Ni -1.93 0.00 -1.65; Ni -1.87 1.74 0.10; Ni -1.87 -1.74 0.10; Ni -1.83 0.00 1.83; Si -0.40 1.95 -1.74; Si -0.40 -1.95 -1.74; Si -0.17 1.82 1.94; Si -0.17 -1.82 1.94; Ni 3.22 0.00 0.04; Ni -0.12 0.00 -3.28; Ni -0.17 3.48 0.11; Ni -0.17 -3.48 0.11"}, "the highest saddle, in r²SCAN": {"on a hop in which": "an atom of Ni moves 1.56 Å and the guest moves 1.32 Å", "guest's nearest atoms' distances, Å": {"Ni": [2.04, 2.13, 2.19, 2.53, 2.62], "Si": [2.33]}, "guest's Bader charge, e": 1.29, "guest's Bader volume, Å³": 8.4, "guest's moment, μB": 0.0, "relaxation volume, Å³": 26.8, "atoms around the guest (x y z from it, Å)": "Ni -1.09 0.73 -1.56; Ni 1.53 0.73 1.29; Ni 1.51 -1.38 -0.77; Si -0.92 -1.56 1.46; Ni 0.98 2.25 -0.63; Ni -2.34 0.51 1.07; Ni 1.14 0.50 -2.40; Si -0.70 2.35 1.15; Ni -2.42 -1.18 -0.63; Ni -0.62 0.51 2.70; Si -0.64 -1.33 -2.42; Ni -0.64 -2.80 -0.57; Ni 2.84 0.62 -0.71; Ni 1.04 -1.21 2.83; Si 2.81 -1.25 1.18; Ni 1.05 -2.91 1.13; Ni -2.51 2.28 -0.61"}, "path": {"about": "Energies here are r²SCAN's with the quicker settings, over form A, which is the lowest with the final ones. These hops can be repeated without end, and each round advances the guest by 2.0 Å along [1 1 -1] on average.", "forms": {"A": {"energy, eV": 0.0, "form": "The guest is on a site of Ni, 0.19 Å from its centre. Empty or shared site: Ni (2.3 Å from the guest). An atom of Ni (2.5 Å from the guest) lies off the sites, 2.07 Å from an atom of Ni. An atom of Ni (2.5 Å from the guest) lies off the sites, 2.07 Å from an atom of Ni."}, "B": {"energy, eV": 0.4, "form": "The guest is on a site of Ni, 0.14 Å from its centre. Empty or shared site: Ni (2.6 Å from the guest). An atom of Ni (2.2 Å from the guest) lies off the sites, 2.04 Å from an atom of Ni. An atom of Ni (3.3 Å from the guest) lies off the sites, 2.04 Å from an atom of Ni."}, "C": {"energy, eV": 1.47, "form": "The guest lies off the sites, 1.43 Å from the nearest."}, "D": {"energy, eV": 0.3, "form": "The guest is on a site of Ni, 0.07 Å from its centre. Empty or shared site: Ni (3.4 Å from the guest). An atom of Ni (2.3 Å from the guest) lies off the sites, 2.05 Å from an atom of Ni. An atom of Ni (4.4 Å from the guest) lies off the sites, 2.05 Å from an atom of Ni."}}, "hops": [{"from": "A", "to": "B", "in which": "an atom of Ni moves 1.46 Å and an atom of Ni moves 1.45 Å", "top, eV": 1.56}, {"from": "B", "to": "C", "in which": "an atom of Ni moves 1.56 Å and the guest moves 1.32 Å", "top, eV": 1.58}, {"from": "C", "to": "B", "in which": "an atom of Ni moves 1.56 Å and the guest moves 1.32 Å", "top, eV": 1.58}, {"from": "B", "to": "D", "in which": "an atom of Ni moves 0.86 Å", "top, eV": 0.41}, {"from": "D", "to": "B", "in which": "an atom of Ni moves 0.86 Å", "top, eV": 0.41}, {"from": "B", "to": "A", "in which": "an atom of Ni moves 1.46 Å and an atom of Ni moves 1.45 Å", "top, eV": 1.56}]}, "run_times": ["r²SCAN relaxation of the perfect supercell, in our DFT code (108 atoms): 38 s on 16 vCPUs (AMD EPYC).", "r²SCAN single points at the full cutoff, on the fine mesh with a search for lower electronic states, and on the coarse mesh, in our DFT code, 7 runs (108 to 109 atoms): 41 to 80 s each on one H100.", "single points in PBEsol, RPBE, optB86b-vdW, in our DFT code, 2 runs (108 to 109 atoms): 28 to 48 s each on one H100.", "relaxations of a reference crystal or molecule in each functional, in our DFT code, 8 runs (1 to 8 atoms): 6 to 20 s each on 8 vCPUs (AMD EPYC).", "a search for forms and paths with the learned potential PET-MAD-S 1.6, which only proposes structures (109 atoms): 2,396 s on 8 vCPUs (AMD EPYC).", "a stretch of the search for the lowest path, which is many r²SCAN relaxations and elastic bands, in our DFT code (109 atoms): 802 s on one H100."]}